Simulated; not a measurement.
{"series": "Thermal ALD from CoCl2 and SiH3CH3", "what_changes": "the film or its face", "about": "These values are gathered from the members' own records, and the series may have further members that aren't given here. A pair of members is compared in the methods that have both. The methods disagree on it if two put it in opposite orders, each by more than any stated margin, and it's otherwise too close to tell if one is within that margin. Signs are counted likewise. A percentage is null where the mean size is within the margin. Agreement between methods doesn't show that they're right.", "quantities": [{"quantity": "the lowest temperature at which the precursor by itself goes on depositing its metal, or a carbide, nitride, oxide or phosphide of it, in K", "methods_and_checks": ["Our own mean-field simulations of thermal ALD on one face of the film, every 25 °C from 50 to 650 °C, with rate constants from plane-wave DFT: rev-vdW-DF2's structures and vibrations, and each functional's single points. Doses are 10 Pa of the precursor for 2 s and 100 Pa of each co-reactant for 10 s. optB88-vdW is close kin to rev-vdW-DF2, and RPBE has no dispersion, which can give a molecule a false barrier to landing. The model has only the film's own surface and buries free carbon only where a quantity says so, so it can miss the decomposition that ends a real window. It assumes that by-products never return, so that an uphill cycle can run, that a dose of Si or B limits itself, and that just one layer of a compound film can react in a cycle, and mixes freely. It also assumes that H and a co-reactant's own species don't crowd the precursor's, though in DFT's layers they do. Many windows rest on that, so a note gives rev-vdW-DF2's value with shared crowding where it differs. Each cycle has its own list of steps, whose choice can change a carbon-bearing precursor's growth hundreds of times, and decide whether there is any. A full layer can jam, since a step's products need their whole size in it, which can give a false lack of growth. Growth can be very sensitive to those sizes: making one residue 7% smaller cut one cycle's a hundredfold, and giving fragments that differ only in H their own sizes, in place of one, moved some onsets by over 200 K, in several functionals alike. Growth counts as the film's where it's near its composition, the precursor doesn't go on depositing with its residues, and no one foreign solid stays favoured, with over one atom a nm² of its foreign elements on the face, through all the doses (in unlimited growth, the precursor's) of the last cycle, or of most of the last ones where they swing. One usually is after some dose, so a real film may be impure. Growth doesn't count as self-limited where a longer dose of the precursor, or of a co-reactant with Al or Zn, was found to raise the deposit steeply, to several layers. All four functionals put every checked deposition from a halide, a carbonyl or RuO4 too far uphill, by about half of its enthalpy's mean size, so a lack of growth, or etching, may be false even where they agree. This model missed our pass mark against published processes (70% of each outcome right, and temperatures within 50 K, better than guessing their median and 75% in order). So did an earlier version, whose cases guided its changes. It ran at its own doses, on flat faces, and is fitted to no case, but wasn't built blind to any. Growth counted, self-limited or not, at any temperature that the paper tried, unless one foreign solid stayed favoured. The figures are rev-vdW-DF2's. Its new cases are too few for a pass. Of 6 processes that grew the metal, it grew it in 3, but all of those are just old cases with one more dose. In 6 that grew an oxide or a nitride, it grew no metal, but nothing else either. For 7 precursors, its temperatures of decomposition were a mean 219 K from the published ones (42% of the absolute temperature; +162 K with its sign), or 120 K (23%; +40 K) if their carbon can become graphite, against 85 K for guessing their median. Many of the published ones are only upper bounds, and one is disputed. On the old cases, which are no test of the changes, it grew the metal in 19 of the 24 that did (RPBE in 4, and rev-vdW-DF2 in 2 if every adsorbate crowds every other), and wrongly in 3 of the 11 that didn't. It was off by 78 K (16%; +58 K) in 18 lowest reported temperatures of growth, against 47 K for guessing, and by 267 K (50%; +255 K) in 8 of decomposition, or 126 K (24%; +37 K) with graphite, against 86 K. Temperatures outside 50 to 650 °C count as those ends, and without graphite 9 of the 15 precursors didn't decompose below 650 °C. Most of the processes that grew the metal burn the ligands of Ru, Rh or Ir, and none confirms the model's growth from a chloride, or of a silicide or an aluminide. The model also missed our pass mark on published processes for Co, Cu, Ni, Pt, W and four nitrides, with no silicide or aluminide among them. They were listed beforehand, but the model was then changed after runs on closely related cycles, and a few weren't calculated. In rev-vdW-DF2 it grew the metal in 13 of 15 that did (7 if every adsorbate crowds every other, and 4 in RPBE), though two of those were only a Cu precursor's own decomposition. The count stayed at 13 until more of nitrogen's steps were added, which made it 14, but that came after these results had been seen, so the gain is no test. It grew the metal in just 2 of 12 more that had been set aside as poorer tests. It grew a conducting nitride in 2 of 10 that did, and only from 450 °C. Of 28 that gave an oxide, another nitride or nothing, it wrongly grew the conductor in 11 (4 with that crowding), and nothing in 14. With O₂ or O₃ as the only co-reactant, all 12 processes of Co, Cu, Ni and W really gave oxides, but it gave the metal in 7. It was off by a mean 122 K (23% of the absolute temperature; +89 K with its sign) in 11 lowest reported temperatures of growth, most of all on the nitrides, against 79 K for guessing their median. In 11 temperatures of decomposition, many only bounds and none on Cu or Ni, it was off by 264 K (51%; +264 K), or 135 K (26%; +84 K) with graphite, against 66 K. Those figures count as 650 °C the 2 that didn't grow below that, and the 7 that didn't decompose (1 with graphite)."], "members": [{"member": "CoSi(100)", "note": "None up to 923 K in r²SCAN+rVV10 and RPBE. For this halide the functionals may err downhill. rev-vdW-DF2's enthalpy of 1/2 [CoCl2]2(g) → Co(s) + Cl2(g) at 25 °C is 0.99 eV, 40% under ωB97M-V's 1.66 (which uses the metal's measured sublimation), and optB88-vdW's is near it. So their growth, above all by the precursor alone, may be false or begin too cold. Any metal from the precursor by itself grows at this compound face's rates, though it would soon cover the face, so such growth may be false. In rev-vdW-DF2 CoCl2's dose is over 10,000 times its vapour pressure at 50 to 225 °C, so it would probably just condense there. The model doesn't let it, so any growth there may be false.", "rev-vdW-DF2": 623.0, "optB88-vdW": 648.0}, {"member": "CoSi₂(110)", "note": "None up to 923 K in r²SCAN+rVV10 and RPBE. For this halide the functionals may err downhill. rev-vdW-DF2's enthalpy of 1/2 [CoCl2]2(g) → Co(s) + Cl2(g) at 25 °C is 0.99 eV, 40% under ωB97M-V's 1.66 (which uses the metal's measured sublimation), and optB88-vdW's is near it. So their growth, above all by the precursor alone, may be false or begin too cold. Any metal from the precursor by itself grows at this compound face's rates, though it would soon cover the face, so such growth may be false. In rev-vdW-DF2 CoCl2's dose is over 10,000 times its vapour pressure at 50 to 225 °C, so it would probably just condense there. The model doesn't let it, so any growth there may be false.", "rev-vdW-DF2": 523.0, "optB88-vdW": 598.0}, {"member": "CoSi₂(111)", "note": "None up to 923 K in r²SCAN+rVV10 and RPBE. For this halide the functionals may err downhill. rev-vdW-DF2's enthalpy of 1/2 [CoCl2]2(g) → Co(s) + Cl2(g) at 25 °C is 0.99 eV, 40% under ωB97M-V's 1.66 (which uses the metal's measured sublimation), and optB88-vdW's is near it. So their growth, above all by the precursor alone, may be false or begin too cold. Any metal from the precursor by itself grows at this compound face's rates, though it would soon cover the face, so such growth may be false. In rev-vdW-DF2 CoCl2's dose is over 10,000 times its vapour pressure at 50 to 225 °C, so it would probably just condense there. The model doesn't let it, so any growth there may be false. Near or below the simulated amounts of Cl*, DFT's layers rebuild the face or react, so their saturation is unsure, and a real face may go on reacting.", "rev-vdW-DF2": 523.0, "optB88-vdW": 598.0}], "agreement": {"optB88-vdW against rev-vdW-DF2": {"on_each_member's_sign": {"agree": 3, "disagree": 0}, "on_each_pair's_order": {"agree": 2, "disagree": 0, "too_close_to_tell": 1}, "mean_difference": 58.3, "mean_absolute_difference_as_percent_of_the_mean_size": 10.5, "mean_absolute_difference_in_changes_between_members_as_percent_of_their_mean_size": 50.0}}}, {"quantity": "the width of the film's window of self-limited growth up to 400 °C, in K (25 for each temperature in it)", "methods_and_checks": ["Our own mean-field simulations of thermal ALD on one face of the film, every 25 °C from 50 to 650 °C, with rate constants from plane-wave DFT: rev-vdW-DF2's structures and vibrations, and each functional's single points. Doses are 10 Pa of the precursor for 2 s and 100 Pa of each co-reactant for 10 s. optB88-vdW is close kin to rev-vdW-DF2, and RPBE has no dispersion, which can give a molecule a false barrier to landing. The model has only the film's own surface and buries free carbon only where a quantity says so, so it can miss the decomposition that ends a real window. It assumes that by-products never return, so that an uphill cycle can run, that a dose of Si or B limits itself, and that just one layer of a compound film can react in a cycle, and mixes freely. It also assumes that H and a co-reactant's own species don't crowd the precursor's, though in DFT's layers they do. Many windows rest on that, so a note gives rev-vdW-DF2's value with shared crowding where it differs. Each cycle has its own list of steps, whose choice can change a carbon-bearing precursor's growth hundreds of times, and decide whether there is any. A full layer can jam, since a step's products need their whole size in it, which can give a false lack of growth. Growth can be very sensitive to those sizes: making one residue 7% smaller cut one cycle's a hundredfold, and giving fragments that differ only in H their own sizes, in place of one, moved some onsets by over 200 K, in several functionals alike. Growth counts as the film's where it's near its composition, the precursor doesn't go on depositing with its residues, and no one foreign solid stays favoured, with over one atom a nm² of its foreign elements on the face, through all the doses (in unlimited growth, the precursor's) of the last cycle, or of most of the last ones where they swing. One usually is after some dose, so a real film may be impure. Growth doesn't count as self-limited where a longer dose of the precursor, or of a co-reactant with Al or Zn, was found to raise the deposit steeply, to several layers. All four functionals put every checked deposition from a halide, a carbonyl or RuO4 too far uphill, by about half of its enthalpy's mean size, so a lack of growth, or etching, may be false even where they agree. This model missed our pass mark against published processes (70% of each outcome right, and temperatures within 50 K, better than guessing their median and 75% in order). So did an earlier version, whose cases guided its changes. It ran at its own doses, on flat faces, and is fitted to no case, but wasn't built blind to any. Growth counted, self-limited or not, at any temperature that the paper tried, unless one foreign solid stayed favoured. The figures are rev-vdW-DF2's. Its new cases are too few for a pass. Of 6 processes that grew the metal, it grew it in 3, but all of those are just old cases with one more dose. In 6 that grew an oxide or a nitride, it grew no metal, but nothing else either. For 7 precursors, its temperatures of decomposition were a mean 219 K from the published ones (42% of the absolute temperature; +162 K with its sign), or 120 K (23%; +40 K) if their carbon can become graphite, against 85 K for guessing their median. Many of the published ones are only upper bounds, and one is disputed. On the old cases, which are no test of the changes, it grew the metal in 19 of the 24 that did (RPBE in 4, and rev-vdW-DF2 in 2 if every adsorbate crowds every other), and wrongly in 3 of the 11 that didn't. It was off by 78 K (16%; +58 K) in 18 lowest reported temperatures of growth, against 47 K for guessing, and by 267 K (50%; +255 K) in 8 of decomposition, or 126 K (24%; +37 K) with graphite, against 86 K. Temperatures outside 50 to 650 °C count as those ends, and without graphite 9 of the 15 precursors didn't decompose below 650 °C. Most of the processes that grew the metal burn the ligands of Ru, Rh or Ir, and none confirms the model's growth from a chloride, or of a silicide or an aluminide. The model also missed our pass mark on published processes for Co, Cu, Ni, Pt, W and four nitrides, with no silicide or aluminide among them. They were listed beforehand, but the model was then changed after runs on closely related cycles, and a few weren't calculated. In rev-vdW-DF2 it grew the metal in 13 of 15 that did (7 if every adsorbate crowds every other, and 4 in RPBE), though two of those were only a Cu precursor's own decomposition. The count stayed at 13 until more of nitrogen's steps were added, which made it 14, but that came after these results had been seen, so the gain is no test. It grew the metal in just 2 of 12 more that had been set aside as poorer tests. It grew a conducting nitride in 2 of 10 that did, and only from 450 °C. Of 28 that gave an oxide, another nitride or nothing, it wrongly grew the conductor in 11 (4 with that crowding), and nothing in 14. With O₂ or O₃ as the only co-reactant, all 12 processes of Co, Cu, Ni and W really gave oxides, but it gave the metal in 7. It was off by a mean 122 K (23% of the absolute temperature; +89 K with its sign) in 11 lowest reported temperatures of growth, most of all on the nitrides, against 79 K for guessing their median. In 11 temperatures of decomposition, many only bounds and none on Cu or Ni, it was off by 264 K (51%; +264 K), or 135 K (26%; +84 K) with graphite, against 66 K. Those figures count as 650 °C the 2 that didn't grow below that, and the 7 that didn't decompose (1 with graphite)."], "members": [{"member": "CoSi(100)", "note": "For this halide the functionals may err downhill. rev-vdW-DF2's enthalpy of 1/2 [CoCl2]2(g) → Co(s) + Cl2(g) at 25 °C is 0.99 eV, 40% under ωB97M-V's 1.66 (which uses the metal's measured sublimation), and optB88-vdW's is near it. So their growth, above all by the precursor alone, may be false or begin too cold. Any metal from the precursor by itself grows at this compound face's rates, though it would soon cover the face, so such growth may be false. In rev-vdW-DF2 CoCl2's dose is over 10,000 times its vapour pressure at 50 to 225 °C, so it would probably just condense there. The model doesn't let it, so any growth there may be false. At 125 °C in rev-vdW-DF2 the cycles don't settle, but swing, and their mean is given. Such swings need the model's uniform layer, and may not be real. In rev-vdW-DF2 at 225 to 400 °C a dose converts or removes nearly all of the main solid in the one layer within reach, so with a deeper reach it might go on.", "rev-vdW-DF2": 0.0, "r²SCAN+rVV10": 0.0, "optB88-vdW": 0.0, "RPBE": 0.0}, {"member": "CoSi₂(110)", "note": "For this halide the functionals may err downhill. rev-vdW-DF2's enthalpy of 1/2 [CoCl2]2(g) → Co(s) + Cl2(g) at 25 °C is 0.99 eV, 40% under ωB97M-V's 1.66 (which uses the metal's measured sublimation), and optB88-vdW's is near it. So their growth, above all by the precursor alone, may be false or begin too cold. Any metal from the precursor by itself grows at this compound face's rates, though it would soon cover the face, so such growth may be false. In rev-vdW-DF2 CoCl2's dose is over 10,000 times its vapour pressure at 50 to 225 °C, so it would probably just condense there. The model doesn't let it, so any growth there may be false. In rev-vdW-DF2 at 300 to 400 °C a dose converts or removes nearly all of the main solid in the one layer within reach, so with a deeper reach it might go on.", "rev-vdW-DF2": 0.0, "r²SCAN+rVV10": 0.0, "optB88-vdW": 0.0, "RPBE": 0.0}, {"member": "CoSi₂(111)", "note": "With shared crowding, 0 K. At 275 °C rev-vdW-DF2 favours solid CoCl2 after CoCl2, by 0.06 eV an atom; and C after SiH3CH3, by 0.63 eV an atom. The model keeps such atoms on top, for another dose to remove, so a real film may be less pure, or that solid. For this halide the functionals may err downhill. rev-vdW-DF2's enthalpy of 1/2 [CoCl2]2(g) → Co(s) + Cl2(g) at 25 °C is 0.99 eV, 40% under ωB97M-V's 1.66 (which uses the metal's measured sublimation), and optB88-vdW's is near it. So their growth, above all by the precursor alone, may be false or begin too cold. Any metal from the precursor by itself grows at this compound face's rates, though it would soon cover the face, so such growth may be false. In rev-vdW-DF2 CoCl2's dose is over 10,000 times its vapour pressure at 50 to 225 °C, so it would probably just condense there. The model doesn't let it, so any growth there may be false. Growth counts as self-limited at 650 °C in r²SCAN+rVV10, though it's unlimited at a lower temperature. Only thresholds tell the two apart, so it may still rise in step with the dose. In rev-vdW-DF2 at 200 to 400 °C a dose converts or removes nearly all of the main solid in the one layer within reach, so with a deeper reach it might go on. Near or below the simulated amounts of Cl*, DFT's layers rebuild the face or react, so their saturation is unsure, and a real face may go on reacting.", "r²SCAN+rVV10": 50.0, "RPBE": 0.0}]}]}